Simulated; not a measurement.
{"material": "amorphous Si₄₄Al₃₄Mg₂₂ oxide", "family": "silicate, aluminate and oxynitride glasses", "design": {"Al": 34, "Mg": 22, "Sr": 0, "La": 0, "Y": 0, "Sc": 0, "Ta": 0, "Ti": 0, "nitrogen": 0}, "nominal_atomic_percent": {"Si": 16.86, "Al": 13.03, "Mg": 8.43, "O": 61.69}, "method": "One small cell of this glass, which a learned potential quenched from the melt. r²SCAN in the DFT code relaxed the atoms without spin, in a cell whose volume the potential had set, and HSE06 was run on the result. A gap lies between a cell's highest filled and lowest empty levels at Γ, so tail and defect states count. The formation energy is from the elements' crystals and O₂ and N₂ molecules, with no correction. The quench is many orders of magnitude faster than any real melt's, and the glass has no hydrogen or pores, so a deposited film may be denser or lighter. This composition may crystallise or unmix when it is really melted.", "check_against_measurements": "None of these values has been checked against measurements.", "atoms_in_the_cell": {"Al": 10, "Mg": 6, "O": 47, "Si": 13}, "shows_crystalline_order": false, "formation_energy_ev_per_atom": -3.006, "r2scan_gap_ev": 4.874, "hse06_gap_ev": 5.987, "relaxation": {"converged": true, "steps": 4, "energy_change_ev": -0.059, "largest_force_left_ev_per_angstrom": 0.035}, "structure_from_the_learned_potential": {"cubic_cell_side_angstrom": 9.96, "positions_angstrom": {"Al": [[1.095, 4.108, 9.439], [7.075, 7.021, 1.398], [3.075, 3.509, 1.735], [7.406, 6.056, 6.347], [2.189, 9.219, 6.887], [5.996, 1.01, 8.435], [3.688, 2.125, 6.425], [0.537, 6.878, 1.098], [9.22, 9.531, 1.726], [5.414, 0.748, 4.26]], "Mg": [[1.682, 7.16, 4.354], [4.923, 8.169, 3.412], [6.226, 3.314, 4.681], [4.198, 3.645, 8.822], [2.843, 6.962, 8.689], [4.344, 5.656, 6.206]], "O": [[4.629, 2.117, 4.957], [5.946, 4.281, 9.918], [5.11, 4.938, 4.592], [1.499, 8.892, 8.487], [8.719, 7.066, 5.878], [9.38, 0.33, 9.945], [1.639, 3.602, 2.7], [7.621, 1.634, 8.428], [5.235, 9.957, 2.677], [8.636, 9.583, 5.05], [5.962, 9.466, 7.557], [3.277, 9.624, 1.006], [3.933, 4.96, 2.155], [0.84, 8.707, 1.851], [2.592, 0.837, 6.497], [0.038, 2.809, 9.036], [0.994, 8.476, 5.748], [9.076, 9.109, 7.551], [4.475, 5.608, 8.289], [2.668, 3.592, 0.019], [8.038, 2.75, 0.818], [4.862, 2.184, 7.75], [5.495, 0.796, 0.121], [7.885, 5.467, 1.207], [9.201, 4.204, 3.427], [3.652, 8.16, 7.103], [8.011, 8.342, 1.89], [3.023, 7.995, 3.135], [6.991, 1.5, 4.28], [9.242, 2.231, 5.151], [5.9, 6.652, 2.738], [6.34, 3.953, 2.591], [3.98, 2.072, 1.905], [7.166, 5.554, 7.978], [5.104, 9.185, 5.09], [0.709, 6.274, 2.87], [9.577, 7.621, 9.751], [2.3, 7.159, 0.627], [1.481, 5.336, 8.165], [0.421, 5.022, 0.857], [7.71, 4.452, 5.518], [5.858, 7.029, 6.213], [0.402, 4.419, 5.892], [2.463, 6.03, 5.757], [2.958, 3.729, 6.753], [6.018, 7.026, 9.951], [9.163, 0.887, 2.818]], "Si": [[8.741, 1.945, 9.498], [4.522, 0.684, 1.36], [2.46, 8.425, 1.678], [5.973, 5.733, 9.017], [9.153, 3.835, 5.02], [5.242, 5.167, 3.015], [9.318, 8.533, 6.042], [1.764, 4.85, 6.609], [0.49, 4.682, 2.514], [5.192, 8.5, 6.576], [7.133, 4.06, 1.131], [8.554, 1.035, 4.281], [9.886, 8.954, 8.925]]}}, "structure_relaxed_by_dft": {"cubic_cell_side_angstrom": 9.96, "positions_angstrom": {"Al": [[1.088, 4.105, 9.447], [7.084, 7.029, 1.383], [3.081, 3.513, 1.741], [7.404, 6.063, 6.339], [2.186, 9.238, 6.899], [5.993, 0.994, 8.427], [3.686, 2.122, 6.41], [0.545, 6.875, 1.115], [9.219, 9.538, 1.741], [5.4, 0.756, 4.248]], "Mg": [[1.673, 7.185, 4.365], [4.937, 8.163, 3.415], [6.238, 3.31, 4.646], [4.195, 3.631, 8.827], [2.862, 6.97, 8.714], [4.33, 5.643, 6.204]], "O": [[4.637, 2.133, 4.947], [5.942, 4.28, 9.903], [5.104, 4.928, 4.584], [1.497, 8.9, 8.499], [8.714, 7.073, 5.862], [9.361, 0.316, 9.951], [1.664, 3.614, 2.737], [7.621, 1.63, 8.403], [5.241, 9.944, 2.669], [8.62, 9.58, 5.047], [5.953, 9.444, 7.554], [3.286, 9.625, 1.011], [3.946, 4.974, 2.134], [0.84, 8.705, 1.877], [2.586, 0.842, 6.477], [0.042, 2.793, 9.032], [0.982, 8.491, 5.761], [9.057, 9.09, 7.566], [4.471, 5.608, 8.286], [2.661, 3.595, 0.025], [8.025, 2.738, 0.801], [4.863, 2.174, 7.741], [5.511, 0.786, 0.119], [7.875, 5.468, 1.176], [9.224, 4.208, 3.44], [3.636, 8.151, 7.1], [7.999, 8.361, 1.909], [3.029, 8.001, 3.147], [6.991, 1.492, 4.251], [9.235, 2.225, 5.161], [5.914, 6.647, 2.738], [6.34, 3.951, 2.58], [4.013, 2.086, 1.899], [7.155, 5.564, 7.967], [5.08, 9.192, 5.088], [0.709, 6.281, 2.884], [9.579, 7.612, 9.77], [2.307, 7.166, 0.653], [1.483, 5.331, 8.167], [0.432, 5.019, 0.88], [7.712, 4.448, 5.51], [5.836, 7.022, 6.194], [0.398, 4.409, 5.91], [2.449, 6.025, 5.753], [2.976, 3.741, 6.753], [6.01, 7.035, 9.947], [9.184, 0.9, 2.827]], "Si": [[8.729, 1.939, 9.482], [4.536, 0.683, 1.358], [2.459, 8.44, 1.694], [5.966, 5.74, 9.015], [9.154, 3.828, 5.023], [5.248, 5.171, 2.998], [9.314, 8.542, 6.055], [1.769, 4.841, 6.615], [0.52, 4.686, 2.535], [5.18, 8.494, 6.568], [7.128, 4.052, 1.115], [8.554, 1.04, 4.279], [9.887, 8.942, 8.933]]}}, "run_times": ["a learned potential's quench at 7 K/ps in LAMMPS, 4 melts to a run, 4 runs (397 to 402 atoms): 4,664 to 4,735 s each on 4 vCPUs (AMD EPYC).", "a learned potential's quench of 6 small cells in LAMMPS (78 atoms): 247 s on 4 vCPUs (AMD EPYC).", "r²SCAN relaxation, 6 runs (76 to 81 atoms): 17 to 38 s each on 16 vCPUs (AMD EPYC).", "r²SCAN single point, 6 runs (76 to 81 atoms): 9 to 11 s each on 16 vCPUs (AMD EPYC).", "HSE06 single point, 6 runs (76 to 81 atoms): 19 to 29 s each on 16 vCPUs (AMD EPYC, Intel Xeon)."]}